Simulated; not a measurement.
{"formula": "Ba3LaIrO6", "space_group": "R-3c", "property": "infrared spectrum", "method": {"name": "r²SCAN, from the harmonic vibrations at Γ and the Born charges", "program": "dft", "known_error": "In our tests of r²SCAN on 200 measured infrared and Raman lines of 41 crystals, half of the frequencies were within 1.6% and nine in ten within 7%, soft ones worst, but no intensity was compared with a measurement."}, "notes": ["By symmetry, the optical modes are 4A1g + 10Eg, seen in Raman spectra alone; 6A2u + 11Eu, seen in infrared spectra alone; and 5A1u + 6A2g, seen in neither.", "Only a few kinds of bond are examined in naming a mode's motion, so it may also stretch others.", "The lines are at their harmonic, transverse frequencies. Stability away from Γ wasn't calculated. Intensities are areas, averaged over directions and for a mole of the formula as it's written. A relative one has the largest as 100, and is null where symmetry forbids the line. Brackets give the direction of the field that is absorbed. Only the main shares of the kinetic energy are given.", "The values leave out spin–orbit coupling.", "The remaining notes are on the crystal's structure and ground state.", "In our tests on compounds of Rh, Ir, Pd, Pt or Au with oxygen or a halogen, the gap in r²SCAN was typically 30 to 50% narrower than HSE06's, which may itself be too wide.", "With spin–orbit coupling a gap in r²SCAN is usually too narrow, so it needn't be nearer the real one than the gap without."], "caution": "Some of these results are doubtful; see the notes after them.", "values": {"infrared_active_lines": 17, "strongest_line_cm-1": 423, "its_intensity_km_per_mol": 2172, "total_intensity_km_per_mol": 7045, "highest_polar_longitudinal_frequency_cm-1": 533, "lines": [{"frequency_cm-1": 76, "symmetry": "Eg", "relative_intensity": null, "raman_active": true, "kinetic_energy": "Ba 57%, La 39%"}, {"frequency_cm-1": 85, "symmetry": "A2u (∥ c)", "relative_intensity": 0, "raman_active": false, "kinetic_energy": "Ba 87%"}, {"frequency_cm-1": 86, "symmetry": "A2g", "relative_intensity": null, "raman_active": false, "kinetic_energy": "Ba 94%"}, {"frequency_cm-1": 87, "symmetry": "Eg", "relative_intensity": null, "raman_active": true, "kinetic_energy": "Ba 81%"}, {"frequency_cm-1": 87, "symmetry": "A1g", "relative_intensity": null, "raman_active": true, "kinetic_energy": "Ba 99%"}, {"frequency_cm-1": 90, "symmetry": "Eu (⊥ c)", "relative_intensity": 0, "raman_active": false, "kinetic_energy": "Ba 96%"}, {"frequency_cm-1": 99, "symmetry": "A2u (∥ c)", "relative_intensity": 4, "raman_active": false, "kinetic_energy": "Ba 61%, Ir 24%"}, {"frequency_cm-1": 106, "symmetry": "Eu (⊥ c)", "relative_intensity": 1, "raman_active": false, "kinetic_energy": "Ir 70%, O 17%", "motion": "shifts IrO₆ groups"}, {"frequency_cm-1": 108, "symmetry": "A2g", "relative_intensity": null, "raman_active": false, "kinetic_energy": "Ba 75%, La 20%"}, {"frequency_cm-1": 111, "symmetry": "Eu (⊥ c)", "relative_intensity": 31, "raman_active": false, "kinetic_energy": "Ir 53%, Ba 29%", "motion": "shifts IrO₆ groups"}, {"frequency_cm-1": 120, "symmetry": "Eg", "relative_intensity": null, "raman_active": true, "kinetic_energy": "Ba 92%"}, {"frequency_cm-1": 128, "symmetry": "A1u", "relative_intensity": null, "raman_active": false, "kinetic_energy": "Ba 99%"}, {"frequency_cm-1": 132, "symmetry": "Eu (⊥ c)", "relative_intensity": 10, "raman_active": false, "kinetic_energy": "Ba 80%"}, {"frequency_cm-1": 145, "symmetry": "Eu (⊥ c)", "relative_intensity": 0, "raman_active": false, "kinetic_energy": "La 62%, Ba 33%"}, {"frequency_cm-1": 151, "symmetry": "A1u", "relative_intensity": null, "raman_active": false, "kinetic_energy": "Ir 86%", "motion": "shifts IrO₆ groups"}, {"frequency_cm-1": 158, "symmetry": "Eg", "relative_intensity": null, "raman_active": true, "kinetic_energy": "Ba 69%, La 24%"}, {"frequency_cm-1": 174, "symmetry": "A2g", "relative_intensity": null, "raman_active": false, "kinetic_energy": "La 48%, O 36%, Ba 16%"}, {"frequency_cm-1": 180, "symmetry": "A2u (∥ c)", "relative_intensity": 29, "raman_active": false, "kinetic_energy": "La 56%, Ir 29%"}, {"frequency_cm-1": 190, "symmetry": "A2g", "relative_intensity": null, "raman_active": false, "kinetic_energy": "O 74%", "motion": "turns IrO₆ groups"}, {"frequency_cm-1": 202, "symmetry": "A1g", "relative_intensity": null, "raman_active": true, "kinetic_energy": "O 99%", "motion": "turns IrO₆ groups"}, {"frequency_cm-1": 220, "symmetry": "Eg", "relative_intensity": null, "raman_active": true, "kinetic_energy": "O 98%"}, {"frequency_cm-1": 247, "symmetry": "A2u (∥ c)", "relative_intensity": 0, "raman_active": false, "kinetic_energy": "O 99%", "motion": "bends IrO₆ groups"}, {"frequency_cm-1": 269, "symmetry": "Eg", "relative_intensity": null, "raman_active": true, "kinetic_energy": "O 95%", "motion": "turns IrO₆ groups"}, {"frequency_cm-1": 271, "symmetry": "Eu (⊥ c)", "relative_intensity": 9, "raman_active": false, "kinetic_energy": "O 92%", "motion": "bends IrO₆ groups"}, {"frequency_cm-1": 273, "symmetry": "A1u", "relative_intensity": null, "raman_active": false, "kinetic_energy": "O 100%", "motion": "bends IrO₆ groups"}, {"frequency_cm-1": 298, "symmetry": "Eu (⊥ c)", "relative_intensity": 11, "raman_active": false, "kinetic_energy": "O 91%", "motion": "bends IrO₆ groups"}, {"frequency_cm-1": 315, "symmetry": "Eg", "relative_intensity": null, "raman_active": true, "kinetic_energy": "O 90%", "motion": "stretches La–O"}, {"frequency_cm-1": 339, "symmetry": "Eu (⊥ c)", "relative_intensity": 0, "raman_active": false, "kinetic_energy": "O 94%", "motion": "bends IrO₆ groups"}, {"frequency_cm-1": 348, "symmetry": "A2g", "relative_intensity": null, "raman_active": false, "kinetic_energy": "O 85%", "motion": "bends IrO₆ groups"}, {"frequency_cm-1": 349, "symmetry": "Eg", "relative_intensity": null, "raman_active": true, "kinetic_energy": "O 99%", "motion": "bends IrO₆ groups"}, {"frequency_cm-1": 355, "symmetry": "A2u (∥ c)", "relative_intensity": 98, "raman_active": false, "kinetic_energy": "O 82%, Ir 16%", "motion": "bends IrO₆ groups"}, {"frequency_cm-1": 357, "symmetry": "Eu (⊥ c)", "relative_intensity": 3, "raman_active": false, "kinetic_energy": "O 97%", "motion": "bends IrO₆ groups"}, {"frequency_cm-1": 395, "symmetry": "A2u (∥ c)", "relative_intensity": 3, "raman_active": false, "kinetic_energy": "O 90%", "motion": "stretches Ir–O antisymmetrically"}, {"frequency_cm-1": 409, "symmetry": "A1u", "relative_intensity": null, "raman_active": false, "kinetic_energy": "O 87%", "motion": "stretches Ir–O antisymmetrically"}, {"frequency_cm-1": 423, "symmetry": "Eu (⊥ c)", "relative_intensity": 100, "raman_active": false, "kinetic_energy": "O 86%", "motion": "stretches Ir–O antisymmetrically"}, {"frequency_cm-1": 443, "symmetry": "A1g", "relative_intensity": null, "raman_active": true, "kinetic_energy": "O 100%", "motion": "bends IrO₆ groups"}, {"frequency_cm-1": 463, "symmetry": "Eu (⊥ c)", "relative_intensity": 23, "raman_active": false, "kinetic_energy": "O 92%", "motion": "stretches Ir–O antisymmetrically"}, {"frequency_cm-1": 469, "symmetry": "Eg", "relative_intensity": null, "raman_active": true, "kinetic_energy": "O 100%", "motion": "stretches Ir–O antisymmetrically"}, {"frequency_cm-1": 482, "symmetry": "Eg", "relative_intensity": null, "raman_active": true, "kinetic_energy": "O 100%", "motion": "stretches Ir–O antisymmetrically"}, {"frequency_cm-1": 491, "symmetry": "A1u", "relative_intensity": null, "raman_active": false, "kinetic_energy": "O 100%", "motion": "bends IrO₆ groups"}, {"frequency_cm-1": 498, "symmetry": "A2g", "relative_intensity": null, "raman_active": false, "kinetic_energy": "O 100%", "motion": "stretches Ir–O symmetrically"}, {"frequency_cm-1": 525, "symmetry": "A1g", "relative_intensity": null, "raman_active": true, "kinetic_energy": "O 100%", "motion": "stretches Ir–O symmetrically"}]}, "structure": {"cell": {"a": 10.362, "c": 11.957}, "sites": [["Ba", "18e", 0.3686, 0, 0.25], ["La", "6a", 0, 0, 0.25], ["Ir", "6b", 0, 0, 0], ["O", "36f", 0.0203, 0.174, 0.3932]], "relaxed_in": "r²SCAN", "starting_structure": "a guess, made by putting other elements into another crystal's structure, and relaxing or resizing it with learned potentials"}, "ground_state": {"method": "r²SCAN", "program": "dft", "energy_above_hull_meV_per_atom": 0, "magnetic_order": "none"}, "notes_on_the_results": {"notes": ["The second strongest line, at 355 cm⁻¹, is 98% as strong as the strongest, so a small error could make them change places.", "The Born charges, as means over directions and each element's atoms, are 2.89 for Ba, 4.12 for La, 0.90 for Ir and −2.28 for O. A line's dipole needn't follow from the mean Born charges, since their principal values run from 2.30 to 3.50 for Ba, from 2.71 to 6.95 for La and from −2.99 to −1.61 for O."]}, "run_times": {"this_property": ["r²SCAN DFPT Γ-point phonons, permittivity and Born charges with their ground state (22 atoms, 54 k-points, further k-points of its own for the field's response): 77 s on 16 vCPUs (AMD EPYC)."]}}